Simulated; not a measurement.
{"series": "Wet etching by HF with H₃O⁺, with 3 further water molecules: Ge–OSiH₃, with OH or F on the centre", "what_changes": "the number of F groups on the centre", "about": "These values are gathered from the members' own records, and the series may have further members that aren't given here. A pair of members is compared in the methods that have both. The methods disagree on it if two put it in opposite orders, each by more than any stated margin, and it's otherwise too close to tell if one is within that margin. Signs are counted likewise. A percentage is null where the mean size is within the margin. Agreement between methods doesn't show that they're right.", "quantities": [{"quantity": "the free-energy barrier at 25 °C, in kJ/mol, as the largest rise from the separate reactants, their complex or an intermediate", "methods_and_checks": ["Each cluster is a free molecule, whose name gives the bond that breaks after a dash, or as atoms 1 and 2 of its SMILES, and one step's rate isn't a film's etch rate. The functionals' values are def2-TZVPD single points by PySCF 2.15.1, in SMD water unless another continuum is named, on B3LYP-D4's structures, which a learned potential proposed, and with B3LYP-D4's vibrations. Any CCSD(T) is Psi4 1.11's DLPNO, with MP2's correction to the basis limit and ωB97M-V's solvation. The separate reactants are the cluster alone, and the etchant with its waters, each at 1 mol/L but for water, which is pure. Every method's barrier is along the path whose top is the lowest found by ωB97M-V, though it may start from a minimum beside that path, and every method's highest free energy is on that same path, which needn't be the lowest by the other methods. These calculations missed their check against measurements. ωB97M-V's barriers are 13 kJ/mol (17%) off on average for molecules in water, and order 49 of 53 clearly different pairs rightly, but its differences are about as far off as the measured ones are large. Against films' etch rates it's 27 kJ/mol (30%) off for Si, Ge and their compounds, and 44 (54%) too low for metals' oxides. It orders only 24 of 35 clear pairs of films rightly, and wrongly makes nitride faster than silica in dilute HF, and Ge slower than Si in H₂O₂.", "The etchant's parts start together, and the cost of bringing them together from a dilute bath is left out."], "members": [{"member": "Ge(OH)₃–OSiH₃", "note": "Associative. Its zero leaves out the coming together of HF and H₃O⁺ from a dilute bath, whose free energy is +21 kJ/mol by ωB97M-V at 1 mol/L, from three waters round each.", "ωB97M-V": 38.5, "PBE0-D3(BJ)": 40.8, "r²SCAN-D4": 33.7, "LC-ωPBE-D3(BJ)": 46.0, "CCSD(T)": 47.4, "ωB97M-V in C-PCM": 44.2}, {"member": "Ge(OH)₂F–OSiH₃", "note": "Associative. Its zero leaves out the coming together of HF and H₃O⁺ from a dilute bath, whose free energy is +21 kJ/mol by ωB97M-V at 1 mol/L, from three waters round each.", "ωB97M-V": 40.1, "r²SCAN-D4": 41.3, "LC-ωPBE-D3(BJ)": 43.0, "ωB97M-V in C-PCM": 45.4}, {"member": "Ge(OH)F₂–OSiH₃", "note": "Associative. Its zero leaves out the coming together of HF and H₃O⁺ from a dilute bath, whose free energy is +21 kJ/mol by ωB97M-V at 1 mol/L, from three waters round each.", "ωB97M-V": 42.7, "PBE0-D3(BJ)": 38.7, "r²SCAN-D4": 43.3, "LC-ωPBE-D3(BJ)": 41.8, "ωB97M-V in C-PCM": 36.7}, {"member": "GeF₃–OSiH₃", "note": "Associative. Its zero leaves out the coming together of HF and H₃O⁺ from a dilute bath, whose free energy is +21 kJ/mol by ωB97M-V at 1 mol/L, from three waters round each. Its record lists a doubt.", "ωB97M-V": 33.8, "PBE0-D3(BJ)": 34.8, "r²SCAN-D4": 30.6, "LC-ωPBE-D3(BJ)": 34.5, "ωB97M-V in C-PCM": 44.4}]}, {"quantity": "the path's highest free energy above the separate reactants at 25 °C, in kJ/mol", "methods_and_checks": ["Each cluster is a free molecule, whose name gives the bond that breaks after a dash, or as atoms 1 and 2 of its SMILES, and one step's rate isn't a film's etch rate. The functionals' values are def2-TZVPD single points by PySCF 2.15.1, in SMD water unless another continuum is named, on B3LYP-D4's structures, which a learned potential proposed, and with B3LYP-D4's vibrations. Any CCSD(T) is Psi4 1.11's DLPNO, with MP2's correction to the basis limit and ωB97M-V's solvation. The separate reactants are the cluster alone, and the etchant with its waters, each at 1 mol/L but for water, which is pure. Every method's barrier is along the path whose top is the lowest found by ωB97M-V, though it may start from a minimum beside that path, and every method's highest free energy is on that same path, which needn't be the lowest by the other methods. These calculations missed their check against measurements. ωB97M-V's barriers are 13 kJ/mol (17%) off on average for molecules in water, and order 49 of 53 clearly different pairs rightly, but its differences are about as far off as the measured ones are large. Against films' etch rates it's 27 kJ/mol (30%) off for Si, Ge and their compounds, and 44 (54%) too low for metals' oxides. It orders only 24 of 35 clear pairs of films rightly, and wrongly makes nitride faster than silica in dilute HF, and Ge slower than Si in H₂O₂.", "The etchant's parts start together, and the cost of bringing them together from a dilute bath is left out."], "members": [{"member": "Ge(OH)₃–OSiH₃", "ωB97M-V": 38.5, "PBE0-D3(BJ)": 40.8, "r²SCAN-D4": 33.7, "LC-ωPBE-D3(BJ)": 46.0, "CCSD(T)": 47.4, "ωB97M-V in C-PCM": 44.2}, {"member": "Ge(OH)₂F–OSiH₃", "ωB97M-V": 31.6, "r²SCAN-D4": 33.3, "LC-ωPBE-D3(BJ)": 43.0, "ωB97M-V in C-PCM": 44.4}, {"member": "Ge(OH)F₂–OSiH₃", "ωB97M-V": 28.4, "PBE0-D3(BJ)": 37.7, "r²SCAN-D4": 27.2, "LC-ωPBE-D3(BJ)": 36.1, "ωB97M-V in C-PCM": 36.7}, {"member": "GeF₃–OSiH₃", "ωB97M-V": 30.7, "PBE0-D3(BJ)": 34.8, "r²SCAN-D4": 30.4, "LC-ωPBE-D3(BJ)": 34.5, "ωB97M-V in C-PCM": 44.4}]}]}